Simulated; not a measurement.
{"material": "P6₃/mmc InGaO₃(10-10) on R-3m CuInO₂(01-12)", "family": "junctions of semiconductors and insulators", "design": {"substrate": "CuInO2", "film": "InGaO3", "fit": 1}, "method": "One abrupt interface between two stoichiometric slabs in vacuum, at 0 K, with the film strained to the substrate. Indices are on the axes of each space group's standard setting. Each crystal was relaxed beforehand in r²SCAN+rVV10 in VASP. The learned potential PET-MAD ranked its faces and endings, and with D3 chose the arrangement, and but for magnetic metals and some other magnets set the film's thinning and inner displacements and each slab's far face, which DFT holds as they are. r²SCAN+rVV10 in our DFT code (PAW, 480 eV, dipole correction) relaxed up to 6 Å on each side of the interface, and the same atoms of each slab alone, for up to three pairs of endings. The values are those of the pair with the highest work of separation less the cost of its two cuts, which is the potential's less what the bare slabs gain in DFT. Band edges are those of the unstrained bulk crystals in HSE06, plus any spin–orbit shift from r²SCAN in VASP, lined up by the atoms' potentials in each slab's middle, and followed to the interface along any field there.", "check_against_measurements": {"summary": "The valence offsets were compared with published measurements on 103 pairs, whatever face was measured, and the conduction offsets on 40, many of them derived from measured gaps. They were 0.91 and 0.93 eV off (root mean square). Half of the valence offsets were within 0.38 eV, but 19 missed by over 1 eV, and the worst by 3.9 eV. Sorted afterwards, those with a face that is said to be made neutral by a partly filled plane, or with a warning of a field, did no better than predicting no change, and those with a gap of over 6 eV were about 1.2 eV off. The work and the dipole are unchecked. About a fifth of the library was added after this comparison: most of its magnets, ordered alloys and semimetals, every crystal of over 24 atoms, and those with Pr, Nd or a noble gas.", "properties": {"valence offset": {"bar": "missed, with a mean error in a change of 0.92 eV, against a bar of 0.35 and 1.76 for predicting no change", "least_change_taken_as_resolved": "0.95 eV"}, "conduction offset": {"bar": "missed, with a mean error in a change of 0.70 eV, against a bar of 0.35 and 1.42 for predicting no change", "least_change_taken_as_resolved": "0.95 eV"}}}, "known_limit": "Our DFT code often warns that a k-mesh, which is shifted off Γ, lacks the crystal's symmetry. For 107 bulk crystals with that warning, the HSE06 gaps were within 0.1 eV of VASP's. Its effect on the slabs is untested.", "warnings": ["Nothing tests how far the two crystals would react in time, or whether this interface could be grown. Other faces, endings or oxygen contents can give very different values."], "substrate": {"formula": "CuInO2", "space_group": "R-3m", "lattice_lengths_A": [3.299, 3.299, 17.358], "face": "(01-12)", "cells_in_the_ending": 1, "outer_planes_before_relaxing": "O, CuIn at 0.6 Å, O at 1.1 Å, O at 2.7 Å", "on_the_relaxed_bare_face": "each element's outermost atom lies at a depth of 0.0 Å for O, 0.6 Å for Cu and 0.6 Å for In", "hse06_gap_eV": 1.69, "r2scan_rvv10_gap_without_spin_orbit_coupling_eV": 0.66, "spin_orbit_coupling_included": true, "bare_ionisation_energy_eV": 5.67, "bare_electron_affinity_eV": 3.98}, "film": {"formula": "InGaO3", "space_group": "P6_3/mmc", "lattice_lengths_A": [3.322, 3.322, 12.027], "face": "(10-10)", "cells_in_the_ending": 1, "outer_planes_before_relaxing": "GaO₂, In₂O₂ at 1.0 Å, GaO₂ at 1.9 Å, GaO₂ at 2.9 Å", "on_the_relaxed_bare_face": "each element's outermost atom lies at a depth of 0.0 Å for O, 0.3 Å for Ga and 1.0 Å for In", "note": "The lattice lengths are the unstrained crystal's, and the bare levels the strained film's.", "hse06_gap_eV": 3.3, "r2scan_rvv10_gap_without_spin_orbit_coupling_eV": 2.19, "spin_orbit_coupling_included": true, "bare_ionisation_energy_eV": 7.47, "bare_electron_affinity_eV": 4.18}, "fit": "1 cell of InGaO₃(10-10) on 2 of CuInO₂(01-12), with [1-210] along [2-1-10], in 40.2 Å² and 142 atoms; the film is strained by +1.3% and −0.7% in the plane and +0.0% along its normal", "values": {"valence_offset_eV": -1.7, "conduction_offset_eV": -0.09, "work_of_separation_J_per_m2": 1.13, "shortest_distance_across_A": 2.21, "interface_dipole_eV": 0.1, "alignment": "between types I and II, as the two conduction edges are nearly level"}, "standard_errors": {}, "definitions": {"valence_offset_eV": "The film's valence edge less the substrate's.", "conduction_offset_eV": "The film's conduction edge less the substrate's.", "work_of_separation_J_per_m2": "The energy to part the interface into two relaxed slabs, with the film still strained.", "shortest_distance_across_A": "The shortest distance between an atom of the substrate and one of the film.", "interface_dipole_eV": "How far joining raises the film's levels against the substrate's, from where a common vacuum level puts them."}, "search": ["the learned potential PET-MAD, with D3's dispersion, relaxed 32 placings, and has a work of separation of 1.10 J/m² for this one", "CuInO₂ ends, before relaxing and in one cell of its face, in O, CuIn at 0.6 Å, O at 1.1 Å, O at 2.7 Å", "InGaO₃ ends, before relaxing and in one cell of its face, in GaO₂, In₂O₂ at 1.0 Å, GaO₂ at 1.9 Å, GaO₂ at 2.9 Å"], "other_endings": [], "bonding": "shortest distance across 2.21 Å (O–In, the film's atom first); contacts within 1.17 times their covalent radii and 0.7 Å of both atoms' shortest: O–In 5.0 per nm² at 2.21–2.27 Å, In–O 2.5 per nm² at 2.24 Å, Ga–Cu 5.0 per nm² at 2.78 Å", "structure": {"cell_A": [[3.299, 0.0, 0.0], [0.0, 12.183, 0.0], [0.0, 0.0, 57.6]], "symbols": "O Cu In O O Cu In O O Cu In O O Cu In O O Cu In O O Cu In O O Cu In O O Cu In O O Cu In O O Cu In O O Cu In O O Cu In O O Cu In O O Cu In O O Cu In O O Cu In O O Cu In O O Cu In O Ga O O In In O O Ga O O Ga O O In In O O Ga O O Ga O O In In O O Ga O O Ga O O In In O O Ga O O Ga O O In In O O Ga O O Ga O O In In O O Ga O O Ga O O In In O O Ga O O", "substrate_atoms": 72, "positions_from_the_learned_potential_A": [[3.3, 0.64, 7.12], [0.0, 5.0, 7.71], [1.65, 1.77, 7.72], [0.0, 3.21, 8.14], [1.65, 1.6, 9.87], [1.65, 5.95, 10.43], [3.3, 2.92, 10.33], [1.65, 4.2, 10.92], [3.3, 2.47, 12.48], [3.3, 0.73, 13.05], [1.65, 3.78, 13.05], [3.3, 5.08, 13.62], [1.65, 3.36, 15.19], [1.65, 1.62, 15.76], [3.3, 4.67, 15.76], [1.65, 5.98, 16.33], [3.3, 4.26, 17.9], [3.3, 2.52, 18.48], [1.65, 5.56, 18.48], [3.3, 0.78, 19.05], [1.65, 5.15, 20.62], [1.65, 3.41, 21.19], [3.3, 0.37, 21.19], [1.65, 1.67, 21.76], [3.3, 6.04, 23.33], [3.3, 4.3, 23.9], [1.65, 1.26, 23.9], [0.0, 2.57, 24.48], [1.65, 0.81, 26.03], [1.65, 5.13, 26.46], [3.3, 2.08, 26.67], [1.65, 3.38, 26.99], [3.3, 1.84, 28.96], [3.3, 0.18, 29.87], [1.65, 3.31, 29.2], [3.3, 4.56, 29.03], [3.3, 6.73, 7.12], [0.0, 11.1, 7.71], [1.65, 7.86, 7.72], [0.0, 9.3, 8.14], [1.65, 7.69, 9.87], [1.65, 12.05, 10.43], [3.3, 9.02, 10.33], [1.65, 10.3, 10.92], [3.3, 8.56, 12.48], [3.3, 6.82, 13.05], [1.65, 9.87, 13.05], [3.3, 11.17, 13.62], [1.65, 9.46, 15.19], [1.65, 7.72, 15.76], [3.3, 10.76, 15.76], [1.65, 12.07, 16.33], [3.3, 10.35, 17.9], [3.3, 8.61, 18.48], [1.65, 11.65, 18.48], [3.3, 6.87, 19.05], [1.65, 11.24, 20.62], [1.65, 9.5, 21.19], [3.3, 6.46, 21.19], [1.65, 7.76, 21.76], [3.3, 12.14, 23.33], [3.3, 10.4, 23.9], [1.65, 7.35, 23.9], [0.0, 8.66, 24.48], [1.65, 6.93, 26.04], [1.65, 11.27, 26.52], [3.3, 8.27, 26.59], [1.65, 9.58, 27.14], [3.3, 8.06, 28.72], [0.0, 6.3, 29.04], [1.65, 9.35, 29.32], [3.3, 10.46, 30.14], [1.65, 0.33, 50.14], [1.65, 2.15, 50.48], [1.65, 10.69, 50.48], [3.3, 3.15, 49.44], [3.3, 9.69, 49.44], [3.3, 6.43, 49.34], [3.3, 0.33, 49.24], [1.65, 6.42, 48.6], [1.65, 4.26, 48.62], [1.65, 8.58, 48.62], [3.3, 0.33, 47.36], [3.3, 2.28, 47.43], [3.3, 10.56, 47.43], [1.65, 3.42, 46.57], [1.65, 9.42, 46.57], [1.65, 6.42, 46.63], [1.65, 0.33, 46.5], [3.3, 6.42, 45.65], [3.3, 4.46, 45.61], [3.3, 8.39, 45.61], [1.65, 0.33, 44.64], [1.65, 2.32, 44.65], [1.65, 10.53, 44.65], [3.3, 3.38, 43.69], [3.3, 9.47, 43.69], [3.3, 6.42, 43.69], [3.3, 0.33, 43.68], [1.65, 6.42, 42.73], [1.65, 4.44, 42.73], [1.65, 8.41, 42.73], [3.3, 0.33, 41.77], [3.3, 2.32, 41.77], [3.3, 10.53, 41.77], [1.65, 3.38, 40.81], [1.65, 9.47, 40.81], [1.65, 6.42, 40.82], [1.65, 0.33, 40.8], [3.3, 6.42, 39.86], [3.3, 4.44, 39.85], [3.3, 8.41, 39.85], [1.65, 0.33, 38.89], [1.65, 2.32, 38.89], [1.65, 10.53, 38.89], [3.3, 3.38, 37.93], [3.3, 9.47, 37.94], [3.3, 6.42, 37.94], [3.3, 0.33, 37.93], [1.65, 6.42, 36.98], [1.65, 4.44, 36.97], [1.65, 8.41, 36.98], [3.29, 0.3, 35.99], [3.3, 2.28, 36.04], [3.3, 10.51, 35.98], [1.65, 3.34, 35.14], [1.65, 9.47, 35.04], [1.65, 6.47, 35.09], [1.64, 0.3, 35.0], [3.3, 6.43, 34.18], [3.3, 4.46, 34.23], [3.3, 8.38, 34.04], [1.65, 0.35, 33.04], [1.65, 2.38, 33.2], [1.65, 10.5, 33.04], [3.3, 3.41, 32.36], [3.3, 9.46, 32.15], [3.3, 6.23, 32.25], [3.3, 0.5, 32.14], [1.65, 6.29, 31.31], [1.65, 4.26, 31.24], [1.65, 8.23, 31.21]], "relaxed_positions_A": [[3.3, 0.64, 7.12], [0.0, 5.0, 7.71], [1.65, 1.77, 7.72], [0.0, 3.21, 8.14], [1.65, 1.6, 9.87], [1.65, 5.95, 10.43], [3.3, 2.92, 10.33], [1.65, 4.2, 10.92], [3.3, 2.47, 12.48], [3.3, 0.73, 13.05], [1.65, 3.78, 13.05], [3.3, 5.08, 13.62], [1.65, 3.36, 15.19], [1.65, 1.62, 15.76], [3.3, 4.67, 15.76], [1.65, 5.98, 16.33], [3.3, 4.26, 17.9], [3.3, 2.52, 18.48], [1.65, 5.56, 18.48], [3.3, 0.78, 19.05], [1.65, 5.15, 20.62], [1.65, 3.41, 21.19], [3.3, 0.37, 21.19], [1.65, 1.67, 21.76], [3.3, 6.04, 23.33], [3.3, 4.3, 23.9], [1.65, 1.26, 23.9], [0.0, 2.57, 24.48], [1.65, 0.84, 26.05], [1.65, 5.17, 26.46], [3.3, 2.12, 26.65], [1.65, 3.41, 27.03], [3.3, 1.85, 28.96], [3.3, 0.12, 29.7], [1.65, 3.3, 29.22], [3.3, 4.56, 29.12], [3.3, 6.73, 7.12], [0.0, 11.1, 7.71], [1.65, 7.86, 7.72], [0.0, 9.3, 8.14], [1.65, 7.69, 9.87], [1.65, 12.05, 10.43], [3.3, 9.02, 10.33], [1.65, 10.3, 10.92], [3.3, 8.56, 12.48], [3.3, 6.82, 13.05], [1.65, 9.87, 13.05], [3.3, 11.17, 13.62], [1.65, 9.46, 15.19], [1.65, 7.72, 15.76], [3.3, 10.76, 15.76], [1.65, 12.07, 16.33], [3.3, 10.35, 17.9], [3.3, 8.61, 18.48], [1.65, 11.65, 18.48], [3.3, 6.87, 19.05], [1.65, 11.24, 20.62], [1.65, 9.5, 21.19], [3.3, 6.46, 21.19], [1.65, 7.76, 21.76], [3.3, 12.14, 23.33], [3.3, 10.4, 23.9], [1.65, 7.35, 23.9], [0.0, 8.66, 24.48], [1.65, 6.96, 26.05], [1.65, 11.3, 26.57], [3.3, 8.29, 26.58], [1.65, 9.6, 27.16], [3.3, 8.04, 28.72], [-0.0, 6.3, 29.08], [1.65, 9.35, 29.31], [3.3, 10.46, 30.15], [1.65, 0.32, 50.16], [1.65, 2.14, 50.51], [1.65, 10.68, 50.51], [3.3, 3.14, 49.46], [3.3, 9.67, 49.46], [3.3, 6.42, 49.37], [3.3, 0.32, 49.26], [1.65, 6.41, 48.62], [1.65, 4.25, 48.65], [1.65, 8.57, 48.65], [3.3, 0.32, 47.38], [3.3, 2.27, 47.46], [3.3, 10.55, 47.46], [1.65, 3.41, 46.6], [1.65, 9.41, 46.6], [1.65, 6.41, 46.66], [1.65, 0.32, 46.52], [3.3, 6.41, 45.68], [3.3, 4.44, 45.64], [3.3, 8.38, 45.64], [1.65, 0.32, 44.67], [1.65, 2.31, 44.67], [1.65, 10.52, 44.67], [3.3, 3.37, 43.71], [3.3, 9.46, 43.71], [3.3, 6.41, 43.72], [3.3, 0.32, 43.71], [1.65, 6.41, 42.76], [1.65, 4.43, 42.75], [1.65, 8.4, 42.75], [3.3, 0.32, 41.79], [3.3, 2.31, 41.8], [3.3, 10.52, 41.8], [1.65, 3.37, 40.84], [1.65, 9.46, 40.84], [1.65, 6.41, 40.84], [1.65, 0.32, 40.83], [3.3, 6.41, 39.88], [3.3, 4.43, 39.88], [3.3, 8.4, 39.88], [1.65, 0.32, 38.92], [1.65, 2.31, 38.92], [1.65, 10.52, 38.92], [3.3, 3.37, 37.96], [3.3, 9.46, 37.96], [3.3, 6.41, 37.97], [3.3, 0.32, 37.95], [1.65, 6.41, 37.01], [1.65, 4.43, 37.0], [1.65, 8.4, 37.0], [3.3, 0.29, 36.01], [3.3, 2.26, 36.07], [3.3, 10.5, 36.02], [1.65, 3.33, 35.16], [1.65, 9.46, 35.05], [1.65, 6.45, 35.11], [1.65, 0.28, 35.05], [3.3, 6.42, 34.18], [3.3, 4.46, 34.25], [3.3, 8.38, 34.07], [1.65, 0.33, 33.08], [1.65, 2.36, 33.25], [1.65, 10.49, 33.08], [3.3, 3.38, 32.38], [3.3, 9.46, 32.15], [3.3, 6.24, 32.27], [3.3, 0.49, 32.23], [1.65, 6.28, 31.31], [1.65, 4.24, 31.28], [1.65, 8.24, 31.22]], "largest_force_eV_per_A": 0.05}, "run_times": ["structure search with the learned potential PET-MAD and D3 (142 atoms): 333 s on 16 vCPUs (AMD EPYC).", "r²SCAN+rVV10 potentials and edges of a bulk crystal in our DFT code, 2 runs (4 to 10 atoms): 5 to 6 s each on 16 vCPUs (AMD EPYC).", "HSE06 band edges of a bulk crystal in our DFT code, 2 runs (4 to 10 atoms): 8 to 9 s each on 16 vCPUs (AMD EPYC).", "r²SCAN+rVV10 relaxation of a slab in our DFT code, 3 runs (70 to 142 atoms): 79 to 1,207 s each on 16 vCPUs (Intel Xeon).", "r²SCAN+rVV10 single point of a slab in our DFT code, 3 runs (70 to 142 atoms): 45 to 291 s each on 16 vCPUs (AMD EPYC, Intel Xeon)."]}